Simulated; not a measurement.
{"formula": "CaZrGeO5", "space_group": "C2/c", "property": "band gap", "method": {"name": "HSE06, without phonons or spin–orbit coupling, but for the values that name the coupling", "program": "dft", "known_error": "In our tests on crystals other than halides to which it gave 4 to 6 eV, HSE06 missed 14 measured band gaps by 0.4 eV on average, nearly always too narrow, and 28 edges of absorption by as much, either way."}, "values": {"band_gap_eV": 5.67, "gap_type": "direct", "valence_top_at": "Γ", "conduction_bottom_at": "Γ", "least_direct_gap_eV": 5.67, "band_gap_with_spin_orbit_eV": 5.66}, "structure": {"cell": {"a": 6.84, "b": 9.148, "c": 7.455, "beta": 113.18}, "sites": [["Ca", "4e", 0, 0.3305, 0.25], ["Zr", "4a", 0, 0, 0], ["Ge", "4e", 0, 0.6784, 0.25], ["O", "4e", 0, 0.0854, 0.25], ["O", "8f", 0.113, 0.2111, 0.6231], ["O", "8f", 0.1778, 0.4425, 0.9181]], "relaxed_in": "r²SCAN", "starting_structure": "a guess, made by putting other elements into a known structure and scaling its cell"}, "ground_state": {"method": "r²SCAN", "program": "dft", "energy_above_hull_meV_per_atom": 13, "band_gap_eV": 4.54, "magnetic_order": "none"}, "notes_on_the_results": {"notes": ["The gap with spin–orbit coupling is HSE06's, less the 0.01 eV that the coupling takes from the gap in r²SCAN on this structure."]}, "run_times": {"this_property": ["HSE06 single point with band energies (16 atoms, 24 k-points, bands at 4 k-points): 13 s on 16 vCPUs (AMD EPYC).", "r²SCAN+SOC single point with band energies (16 atoms, 45 k-points, with a search for the band edges over many further k-points): 14 s on 16 vCPUs (AMD EPYC).", "Together these used 7.2 vCPU-minutes.", "Of these, the runs added for a study of the band edges with spin–orbit coupling (methods run: r²SCAN+SOC) used 3.7 vCPU-minutes.", "A calculation may also rest on runs that weren't added for it."]}}